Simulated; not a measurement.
{"material": "amorphous Si₇₆Ta₁₇Y₇ oxide", "family": "silicate, aluminate and oxynitride glasses", "design": {"Al": 0, "Mg": 0, "Sr": 0, "La": 0, "Y": 7, "Sc": 0, "Ta": 17, "Ti": 0, "nitrogen": 0}, "nominal_atomic_percent": {"Si": 24.92, "Ta": 5.57, "Y": 2.29, "O": 67.21}, "method": "One small cell of this glass, which a learned potential quenched from the melt. r²SCAN in the DFT code relaxed the atoms without spin, in a cell whose volume the potential had set, and HSE06 was run on the result. A gap lies between a cell's highest filled and lowest empty levels at Γ, so tail and defect states count. The formation energy is from the elements' crystals and O₂ and N₂ molecules, with no correction. The quench is many orders of magnitude faster than any real melt's, and the glass has no hydrogen or pores, so a deposited film may be denser or lighter. This composition may crystallise or unmix when it is really melted.", "check_against_measurements": "None of these values has been checked against measurements.", "atoms_in_the_cell": {"O": 53, "Si": 20, "Ta": 4, "Y": 2}, "shows_crystalline_order": false, "formation_energy_ev_per_atom": -2.989, "r2scan_gap_ev": 3.74, "hse06_gap_ev": 4.871, "relaxation": {"converged": true, "steps": 8, "energy_change_ev": -0.156, "largest_force_left_ev_per_angstrom": 0.064}, "structure_from_the_learned_potential": {"cubic_cell_side_angstrom": 10.701, "positions_angstrom": {"O": [[0.506, 4.898, 7.484], [4.372, 9.682, 0.568], [6.182, 1.664, 8.347], [10.611, 0.417, 9.591], [10.149, 9.212, 0.607], [9.851, 3.02, 2.756], [5.434, 0.536, 5.984], [4.263, 5.562, 4.508], [1.312, 4.17, 3.322], [0.102, 0.806, 1.761], [5.915, 9.835, 9.115], [10.453, 2.756, 0.036], [2.009, 2.019, 9.537], [6.822, 3.231, 10.386], [1.437, 9.392, 2.399], [3.463, 2.712, 3.593], [3.412, 5.144, 2.181], [6.721, 4.5, 5.653], [1.552, 9.052, 9.803], [9.572, 9.579, 3.163], [0.744, 7.236, 3.834], [3.978, 8.025, 9.329], [10.687, 2.425, 7.988], [4.34, 3.176, 9.661], [6.791, 3.589, 2.334], [2.624, 3.068, 1.093], [2.124, 9.199, 4.945], [6.452, 9.155, 2.391], [6.15, 4.283, 8.056], [8.344, 1.692, 1.162], [7.767, 6.332, 7.312], [10.579, 3.333, 5.408], [7.219, 7.102, 4.818], [3.297, 7.703, 3.148], [2.499, 0.837, 5.927], [8.41, 0.017, 7.276], [6.566, 8.859, 6.77], [1.829, 6.961, 8.308], [6.182, 7.811, 0.182], [9.828, 8.911, 8.626], [3.121, 4.981, 7.215], [4.52, 3.025, 6.029], [9.218, 8.426, 6.087], [5.367, 6.637, 6.71], [2.67, 9.379, 7.465], [4.285, 0.2, 3.558], [0.298, 10.292, 6.667], [9.475, 5.244, 3.989], [5.833, 1.363, 1.318], [8.003, 6.947, 2.167], [2.149, 4.648, 9.626], [8.752, 3.871, 7.279], [5.553, 6.602, 2.474]], "Si": [[1.842, 8.348, 3.589], [10.5, 3.993, 3.895], [6.63, 7.638, 1.746], [1.837, 10.067, 6.253], [10.334, 3.627, 6.992], [6.97, 2.552, 1.15], [2.515, 8.353, 8.713], [9.596, 9.558, 7.126], [9.889, 2.089, 1.438], [6.832, 7.337, 6.364], [5.849, 3.028, 9.119], [2.815, 3.262, 10.192], [2.688, 3.733, 2.577], [7.45, 4.758, 7.107], [0.391, 1.925, 9.464], [1.878, 5.371, 8.187], [5.153, 8.805, 10.085], [10.623, 9.908, 2.024], [0.004, 9.541, 9.833], [4.059, 6.302, 3.066]], "Ta": [[4.698, 4.936, 6.212], [6.52, 10.644, 7.457], [5.193, 10.493, 2.027], [3.996, 1.507, 5.055]], "Y": [[9.345, 7.666, 4.083], [7.304, 5.214, 3.551]]}}, "structure_relaxed_by_dft": {"cubic_cell_side_angstrom": 10.701, "positions_angstrom": {"O": [[0.509, 4.918, 7.464], [4.329, 9.674, 0.579], [6.196, 1.686, 8.322], [10.604, 0.43, 9.579], [10.172, 9.218, 0.599], [9.862, 2.999, 2.755], [5.432, 0.535, 5.97], [4.326, 5.528, 4.471], [1.303, 4.178, 3.326], [0.145, 0.793, 1.753], [5.884, 9.875, 9.133], [10.471, 2.752, 0.044], [2.01, 2.024, 9.524], [6.805, 3.173, 10.425], [1.484, 9.372, 2.366], [3.435, 2.708, 3.591], [3.382, 5.16, 2.191], [6.687, 4.531, 5.695], [1.565, 9.085, 9.778], [9.637, 9.545, 3.155], [0.773, 7.218, 3.822], [3.977, 8.021, 9.311], [10.68, 2.438, 7.986], [4.335, 3.168, 9.655], [6.806, 3.534, 2.36], [2.619, 3.092, 1.086], [2.08, 9.212, 4.931], [6.406, 9.134, 2.418], [6.169, 4.309, 8.11], [8.381, 1.659, 1.171], [7.748, 6.356, 7.32], [10.589, 3.336, 5.41], [7.194, 7.108, 4.812], [3.332, 7.724, 3.181], [2.513, 0.846, 5.95], [8.384, 0.012, 7.298], [6.564, 8.867, 6.805], [1.813, 6.973, 8.3], [6.176, 7.848, 0.174], [9.849, 8.911, 8.615], [3.122, 5.019, 7.206], [4.484, 3.024, 6.013], [9.202, 8.45, 6.08], [5.346, 6.652, 6.689], [2.683, 9.363, 7.437], [4.24, 0.181, 3.574], [0.294, 10.305, 6.673], [9.446, 5.216, 4.001], [5.889, 1.279, 1.37], [7.995, 6.955, 2.162], [2.151, 4.652, 9.612], [8.755, 3.904, 7.271], [5.54, 6.584, 2.423]], "Si": [[1.843, 8.342, 3.576], [10.491, 3.985, 3.89], [6.629, 7.632, 1.734], [1.826, 10.065, 6.249], [10.331, 3.643, 6.985], [7.004, 2.5, 1.187], [2.511, 8.364, 8.701], [9.597, 9.556, 7.125], [9.924, 2.067, 1.439], [6.831, 7.348, 6.356], [5.857, 3.03, 9.133], [2.809, 3.264, 10.183], [2.674, 3.739, 2.583], [7.444, 4.781, 7.132], [0.391, 1.934, 9.461], [1.873, 5.379, 8.185], [5.129, 8.825, 10.086], [10.668, 9.894, 2.015], [0.009, 9.548, 9.826], [4.066, 6.313, 3.054]], "Ta": [[4.693, 4.96, 6.204], [6.506, 10.649, 7.464], [5.152, 10.451, 2.049], [4.002, 1.5, 5.063]], "Y": [[9.373, 7.656, 4.076], [7.292, 5.212, 3.549]]}}, "run_times": ["a learned potential's quench at 7 K/ps in LAMMPS, 4 melts to a run, 4 runs (402 to 403 atoms): 3,101 to 4,775 s each on 4 vCPUs (AMD EPYC).", "a learned potential's quench of 6 small cells in LAMMPS (79 atoms): 196 s on 4 vCPUs (AMD EPYC).", "r²SCAN relaxation, 6 runs (79 to 80 atoms): 32 to 94 s each on 16 vCPUs (AMD EPYC, Intel Xeon).", "r²SCAN single point, 6 runs (79 to 80 atoms): 6 to 13 s each on 16 vCPUs (AMD EPYC, Intel Xeon).", "HSE06 single point, 6 runs (79 to 80 atoms): 12 to 25 s each on 16 vCPUs (AMD EPYC, Intel Xeon)."]}